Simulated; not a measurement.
{"formula": "La2EuGe2S8", "space_group": "Cc", "property": "magnetic ground state among collinear orders", "method": {"name": "r²SCAN+rVV10", "program": "dft", "known_error": "On compounds whose moments are Eu's in our tests, it told rightly whether a magnet has a net moment or is an antiferromagnet in 40 of 65, gave a net moment to 25 of the 51 antiferromagnets, and gave moments to all 6 that have no magnetic order. Its competing phases and elements may have used any of our builds. Put on one zero, their energies agreed within 0.13 meV per atom in nine of ten, but about one magnetic run in fifty ended in another state."}, "notes": ["The moments are spins alone, and a site's is that within a sphere whose radius is about 0.4 of its atom's shortest bond.", "r²SCAN can make the volume of a compound of divalent Eu 5% too small.", "r²SCAN puts europium's filled 4f states too high, so the real gap may be much wider than r²SCAN's."], "caution": "Some of these results are doubtful; see the notes after them.", "values": {"magnetic_order": "ferromagnetic", "kind_of_order_is_decided_in_this_method": false, "net_moment_μB_per_formula_unit": 7.0, "magnetisation_T": 0.26, "site_moments_μB": {"Eu": 6.83}, "list_of_orders": [{"order": "parallel spins", "energy_meV_per_magnetic_atom": 0}, {"order": "spins opposed in none of the Eu–Eu pairs at 5.40 Å and half at 7.58 Å", "energy_meV_per_magnetic_atom": 0.1}, {"order": "spins opposed in none of the Eu–Eu pairs at 5.40 Å and all at 7.58 Å", "energy_meV_per_magnetic_atom": 0.3}, {"order": "spins opposed in half of the Eu–Eu pairs at 5.40 Å and none at 7.58 Å", "energy_meV_per_magnetic_atom": 0.4}, {"order": "spins opposed in all of the Eu–Eu pairs at 5.40 Å and none at 7.58 Å", "energy_meV_per_magnetic_atom": 0.8}]}, "structure": {"cell": {"a": 15.579, "b": 9.071, "c": 10.372, "beta": 119.22}, "sites": [["La", "4a", 0, 0.0629, 0], ["La", "4a", 0.1571, 0.4059, 0.5036], ["Eu", "4a", 0.335, 0.082, 0.0092], ["Ge", "4a", 0.0896, 0.2566, 0.7736], ["Ge", "4a", 0.4101, 0.255, 0.7343], ["S", "4a", 0.0604, 0.153, 0.3129], ["S", "4a", 0.0856, 0.4869, 0.7011], ["S", "4a", 0.1686, 0.1206, 0.6873], ["S", "4a", 0.1672, 0.2528, 0.0195], ["S", "4a", 0.3299, 0.2562, 0.4882], ["S", "4a", 0.3282, 0.4001, 0.8071], ["S", "4a", 0.4265, 0.0335, 0.8267], ["S", "4a", 0.4411, 0.3349, 0.1888]], "relaxed_in": "r²SCAN+rVV10", "starting_structure": "a guess, made by putting other elements into another crystal's structure, and relaxing or resizing it with learned potentials"}, "ground_state": {"method": "r²SCAN+rVV10", "program": "dft", "energy_above_hull_meV_per_atom": 0}, "notes_on_the_results": {"notes": ["By their coarse meshes of k-points, the list's energies can be several meV off.", "The lowest orders that were compared lie within 1 meV per magnetic atom of each other, so in this method the crystal would order only below about 10 K, if at all, unless other pairs of spins couple more strongly.", "The magnetic order is undecided, since the lowest states are too close to rank with confidence. One of them has opposed spins and no net moment, and the values are for another.", "This is the lowest state found from nine collinear starts. The list's distances and energies, per Eu, are from rougher runs with fewer k-points, on the structure relaxed from parallel spins. With the full k-points, and relaxed only where that promised a gain, the best other state lies 0.2 meV per Eu higher. The list leaves out further states, from +0.5 up."]}}